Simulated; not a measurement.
{"formula": "K2Rh2GeO6", "space_group": "C2/m", "property": "effective masses", "method": {"name": "r²SCAN without spin–orbit coupling or phonons, as the bare bands' conductivity masses, averaged over each edge's carriers at 300 K", "program": "The DFT code and BoltzTraP2 26.3.1"}, "notes": ["A carrier's mass is the harmonic mean over directions.", "The distance to the next band is the least at one k-point, among the states within 0.1 eV of the edge.", "Values are capped at 50 mₑ. A heavier mass is only rough, and the interpolation's noise can make it far too light.", "Coordinates of k are in the reciprocal axes of the conventional cell.", "The remaining notes are on the crystal's structure and ground state.", "In our tests on compounds of Rh, Ir, Pd, Pt or Au with oxygen or a halogen, the gap in r²SCAN was typically 30 to 50% narrower than HSE06's, which may itself be too wide."], "caution": "Some of these results are doubtful; see the notes after them.", "values": {"electron_mass_mₑ": 3.4, "electron_masses_by_direction_mₑ": {"at 14° from a": 2.2, "along b": 4.1, "at 14° from the normal to the ab plane": 5.4}, "electron_density_of_states_mass_mₑ": 8.1, "effective_density_of_conduction_states_at_300_K_per_cm3": 5.8e+20, "conduction_bottom_at": "near k = (0.25, 0.83, 0.19)", "distance_to_the_next_conduction_band_eV": 0.32, "hole_mass_mₑ": 17, "hole_masses_by_direction_mₑ": {"along a": 10, "along b": 15, "normal to the ab plane": "over 50"}, "hole_density_of_states_mass_mₑ": 34, "effective_density_of_valence_states_at_300_K_per_cm3": 5e+21, "valence_top_at": "zone-boundary point k = (0, 1, 0)", "distance_to_the_next_valence_band_eV": 0.0}, "structure": {"cell": {"a": 5.259, "b": 9.13, "c": 6.337, "beta": 107.7}, "sites": [["K", "4g", 0, 0.1719, 0], ["Rh", "4h", 0, 0.3335, 0.5], ["Ge", "2c", 0, 0, 0.5], ["O", "4i", 0.2568, 0, 0.3352], ["O", "8j", 0.2189, 0.159, 0.6653]], "relaxed_in": "r²SCAN", "starting_structure": "a guess, made by putting other elements into another crystal's structure, and relaxing or resizing it with learned potentials"}, "ground_state": {"method": "r²SCAN", "program": "dft", "energy_above_hull_meV_per_atom": 0, "magnetic_order": "none"}, "notes_on_the_results": {"notes": ["Holes, whose edge lies at the zone-boundary point k = (0, 1, 0): 10.5 mₑ along a, 14.6 along b and 120 normal to the ab plane, with a harmonic mean of 17.4. Their density-of-states mass, with all bands and valleys, is 34.3 mₑ. At the edge's own wavevector, the next band lies 0.01 eV lower. Among the states within 0.1 eV of the edge, that vertical distance falls to zero.", "HSE06 puts the conduction bottom near k = (0.25, 0.75, 0.19), so the electrons' masses may differ from these.", "HSE06 puts the valence top near k = (0.41, 0.04, 0.11), so the holes' masses may differ from these.", "The gap of these bands, 2.30 eV, is well under HSE06's with spin–orbit coupling, 3.87, but HSE06 can overstate the gaps of such compounds, so either may be the nearer."], "on_the_method": {"known_error": "We have no test on bands as narrow as its electrons' and holes', whose masses depend strongly on the functional, and whose real carriers often hop as small polarons."}}, "run_times": {"this_property": ["r²SCAN single point with band energies, 2 runs (11 atoms, 80 k-points): 12 s (bands at 2 k-points) and 23 s (bands at 114 k-points) on 4 vCPUs (Intel Xeon).", "r²SCAN single point with band energies, 4 runs (11 atoms, 80 k-points): from 9 s (bands at 268 k-points) to 17 s (bands at 320 k-points) on 16 vCPUs (Intel Xeon), summing to 55 s.", "BoltzTraP2, band interpolation and Boltzmann transport (11 atoms, 7 bands, 631 irreducible k-points): 13 s on 4 vCPUs (AMD EPYC).", "Together these used 18 vCPU-minutes."]}}